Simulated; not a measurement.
{"material": "P6₃/mmc C(0001) on P4₂/mnm SnO₂(100)", "family": "metals on semiconductors and insulators", "design": {"substrate": "SnO2", "film": "C P6_3/mmc", "fit": 1}, "method": "One abrupt interface between two stoichiometric slabs in vacuum, at 0 K, with the film strained to the substrate. Indices are on the axes of each space group's standard setting. Each crystal was relaxed beforehand in r²SCAN+rVV10 in VASP. The learned potential PET-MAD ranked its faces and endings, and with D3 chose the arrangement, and but for magnetic metals and some other magnets set the film's thinning and inner displacements and each slab's far face, which DFT holds as they are. r²SCAN+rVV10 in our DFT code (PAW, 480 eV, dipole correction) relaxed up to 6 Å on each side of the interface, and the same atoms of each slab alone, for up to three pairs of endings. The values are those of the pair with the highest work of separation less the cost of its two cuts, which is the potential's less what the bare slabs gain in DFT. Band edges are those of the unstrained bulk crystals in HSE06, plus any spin–orbit shift from r²SCAN in VASP, lined up by the atoms' potentials in each slab's middle, and followed to the interface along any field there.", "check_against_measurements": {"summary": "The barriers were compared with published measurements on 249 pairs, whatever face was measured and with a pair's two barriers related by its measured gap, and were 0.45 eV off for electrons and 0.53 for holes (root mean square), with the largest misses on wide gaps. Their differences between two substrates under one metal beat predicting none, though for electrons only narrowly without the gaps of over 5 eV, but those between two metals on one substrate didn't: they were 0.44 eV off against 0.38, though 70% of those measured at 0.2 eV or more had the right sign. The works were compared with those of 62 pairs, mostly from liquid drops on ceramics or glass and then raised by 28% (the median by which the solid metals' calculated surface energies exceed their liquids' measured surface tensions), and were 0.76 J/m² too high on average, most of all on nitrides, SiC and diamond, and their differences were worse than predicting none (1.04 against 0.54 J/m²). The dipole is unchecked. Where two metals' barriers were calculated to differ by 0.65 eV or more, the measured difference was typically a third of that, so a ranking of metals is the calculation's, and may not hold in real contacts. The 25 electron barriers that were calculated at 0.6 eV or less, with 1.5 eV or more for holes, were 0.5 eV too low on average. About a fifth of the library was added after this comparison: most of its magnets, ordered alloys and semimetals, every crystal of over 24 atoms, and those with Pr, Nd or a noble gas. Eleven electron barriers with those metals, seven of them Cr's, were then 0.77 eV off, or 0.43 without Cr on BN, which was 2.2 eV too low. Three more were stopped unfinished.", "properties": {"electron barrier": {"bar": "missed, with an error in a change of substrate of 0.63 eV, against a bar of 0.40 and 1.31 for predicting no change", "least_change_taken_as_resolved": "0.65 eV"}, "hole barrier": {"bar": "missed, with an error in a change of substrate of 0.80 eV, against a bar of 0.40 and 1.71 for predicting no change", "least_change_taken_as_resolved": "0.8 eV"}}, "failed": {"a barrier's change between two metals on one substrate": "an error of 0.44 eV, against a bar of 0.40 and 0.38 for predicting no change", "work of separation": "an error in a change of 1.04 J/m², against a bar of 0.45 and 0.54 for predicting no change"}}, "known_limit": "Against measurements of liquid metals on crystals with a gap, this method's works of separation did worse than predicting no change. They are those of ideal, clean faces, and can be many times the measured ones, above all on diamond, SiC and nitrides.", "warnings": ["Nothing tests how far the two crystals would react in time, or whether this interface could be grown. Other faces, endings or oxygen contents can give very different values."], "caution": "Some of these results are doubtful; see the notes after them.", "substrate": {"formula": "SnO2", "space_group": "P4_2/mnm", "lattice_lengths_A": [4.752, 4.752, 3.205], "face": "(100)", "cells_in_the_ending": 1, "outer_planes_before_relaxing": "O, Sn at 0.9 Å, O at 1.8 Å, O at 2.4 Å", "on_the_relaxed_bare_face": "each element's outermost atom lies at a depth of 0.0 Å for O and 1.0 Å for Sn", "hse06_gap_eV": 2.85, "r2scan_rvv10_gap_without_spin_orbit_coupling_eV": 1.75, "spin_orbit_coupling_included": true, "bare_ionisation_energy_eV": 9.28, "bare_electron_affinity_eV": 6.43}, "film": {"formula": "C", "space_group": "P6_3/mmc", "lattice_lengths_A": [2.456, 2.456, 6.64], "face": "(0001)", "cells_in_the_ending": 1, "outer_planes_before_relaxing": "C₂, C₂ at 3.3 Å", "note": "The lattice lengths are the unstrained crystal's, and the bare levels the strained film's.", "bare_work_function_eV": 4.15}, "fit": "12 cells of C(0001) on 4 of SnO₂(100), with [11-20] along [010], in 60.9 Å² and 192 atoms; the film is strained by +0.4% and −3.3% in the plane and +0.0% along its normal", "values": {"electron_barrier_eV": -0.27, "hole_barrier_eV": 3.12, "work_of_separation_J_per_m2": 0.34, "shortest_distance_across_A": 3.0, "interface_dipole_eV": -2.01}, "standard_errors": {"electron_barrier_eV": 0.27, "hole_barrier_eV": 0.27, "interface_dipole_eV": 0.27}, "definitions": {"electron_barrier_eV": "The substrate's conduction edge less the Fermi level.", "hole_barrier_eV": "The Fermi level less the substrate's valence edge.", "work_of_separation_J_per_m2": "The energy to part the interface into two relaxed slabs, with the film still strained.", "shortest_distance_across_A": "The shortest distance between an atom of the substrate and one of the film.", "interface_dipole_eV": "How far joining raises the film's levels against the substrate's, from where a common vacuum level puts them.", "standard_errors": "Rough allowances for tied endings, a field in a slab, charge in r²SCAN's bands or a semimetal's gap on the k-mesh. They aren't statistical, and leave out the method's own error."}, "search": ["the learned potential PET-MAD, with D3's dispersion, relaxed 32 placings, and has a work of separation of 0.38 J/m² for this one", "SnO₂ ends, before relaxing and in one cell of its face, in O, Sn at 0.9 Å, O at 1.8 Å, O at 2.4 Å", "C ends, before relaxing and in one cell of its face, in C₂, C₂ at 3.3 Å"], "other_endings": [], "bonding": "shortest distance across 3.00 Å (C–O, the film's atom first); contacts within 1.17 times their covalent radii and 0.7 Å of both atoms' shortest: none", "structure": {"cell_A": [[0.0, 4.752, 0.0], [-12.819, 0.0, 0.0], [0.0, 0.0, 46.08]], "symbols": "O Sn O O Sn O O Sn O O Sn O O Sn O O Sn O O Sn O O Sn O O Sn O O Sn O O Sn O O Sn O O Sn O O Sn O O Sn O O Sn O O Sn O O Sn O O Sn O O Sn O O Sn O O Sn O O Sn O O Sn O O Sn O O Sn O O Sn O O Sn O O Sn O O Sn O O Sn O O Sn O C C C C C C C C C C C C C C C C C C C C C C C C C C C C C C C C C C C C C C C C C C C C C C C C C C C C C C C C C C C C C C C C C C C C C C C C C C C C C C C C C C C C C C C C C C C C C C C C", "substrate_atoms": 96, "positions_from_the_learned_potential_A": [[-9.62, 1.73, 6.92], [-8.01, 2.32, 7.95], [-9.61, 3.43, 8.81], [-8.01, 0.97, 9.47], [-9.62, 0.01, 10.35], [-8.01, 3.82, 11.26], [-9.61, 1.45, 11.81], [-8.01, 2.38, 12.72], [-9.61, 3.3, 13.65], [-8.01, 0.92, 14.18], [-9.61, 0.0, 15.1], [-8.01, 3.83, 16.02], [-9.61, 1.45, 16.55], [-8.01, 2.38, 17.48], [-9.61, 3.3, 18.4], [-8.01, 0.92, 18.93], [-9.61, 0.0, 19.85], [-8.01, 3.84, 20.79], [-9.62, 1.44, 21.33], [-8.01, 2.38, 22.22], [-9.62, 3.33, 23.15], [-8.01, 1.04, 23.75], [-9.61, 4.71, 24.62], [-8.01, 4.18, 25.72], [-6.41, 1.73, 6.92], [-4.81, 2.32, 7.95], [-6.41, 3.43, 8.81], [-4.81, 0.97, 9.47], [-6.41, 0.01, 10.35], [-4.81, 3.82, 11.26], [-6.41, 1.45, 11.81], [-4.81, 2.38, 12.72], [-6.41, 3.3, 13.65], [-4.81, 0.92, 14.18], [-6.41, 0.0, 15.1], [-4.81, 3.83, 16.02], [-6.41, 1.45, 16.55], [-4.81, 2.38, 17.48], [-6.41, 3.3, 18.4], [-4.81, 0.92, 18.93], [-6.41, 0.0, 19.85], [-4.81, 3.84, 20.79], [-6.41, 1.45, 21.32], [-4.81, 2.38, 22.22], [-6.41, 3.33, 23.15], [-4.81, 1.04, 23.75], [-6.41, 4.71, 24.62], [-4.81, 4.18, 25.72], [-3.21, 1.73, 6.92], [-1.6, 2.32, 7.95], [-3.2, 3.43, 8.81], [-1.6, 0.97, 9.47], [-3.21, 0.01, 10.35], [-1.6, 3.82, 11.26], [-3.2, 1.45, 11.81], [-1.6, 2.38, 12.72], [-3.2, 3.3, 13.65], [-1.6, 0.92, 14.18], [-3.2, 0.0, 15.1], [-1.6, 3.83, 16.02], [-3.2, 1.45, 16.55], [-1.6, 2.38, 17.48], [-3.2, 3.3, 18.4], [-1.6, 0.92, 18.93], [-3.2, 0.0, 19.85], [-1.6, 3.84, 20.79], [-3.2, 1.45, 21.33], [-1.6, 2.38, 22.22], [-3.2, 3.32, 23.15], [-1.6, 1.03, 23.76], [-3.21, 4.7, 24.61], [-1.6, 4.16, 25.7], [-0.0, 1.73, 6.92], [-11.22, 2.32, 7.95], [-12.82, 3.43, 8.81], [-11.22, 0.97, 9.47], [-0.0, 0.01, 10.35], [-11.22, 3.82, 11.26], [-12.82, 1.45, 11.81], [-11.22, 2.38, 12.72], [0.0, 3.3, 13.65], [-11.22, 0.92, 14.18], [0.0, 0.0, 15.1], [-11.22, 3.83, 16.02], [0.0, 1.45, 16.55], [-11.22, 2.38, 17.48], [0.0, 3.3, 18.4], [-11.22, 0.92, 18.93], [0.0, 0.0, 19.85], [-11.22, 3.84, 20.79], [-12.82, 1.44, 21.33], [-11.22, 2.38, 22.22], [-12.82, 3.33, 23.15], [-11.21, 1.04, 23.76], [-12.81, 4.7, 24.62], [-11.21, 4.15, 25.71], [-0.64, 3.47, 39.16], [-2.05, 3.47, 39.16], [-0.66, 3.49, 35.61], [-1.38, 2.3, 35.61], [-0.63, 3.47, 32.15], [-2.05, 3.47, 32.15], [-0.71, 3.47, 28.7], [-1.43, 2.28, 28.69], [-2.77, 4.66, 39.16], [-4.19, 4.66, 39.16], [-2.8, 4.68, 35.61], [-3.52, 3.49, 35.61], [-2.77, 4.66, 32.15], [-4.18, 4.67, 32.15], [-2.84, 4.66, 28.7], [-3.56, 3.47, 28.69], [-0.64, 1.09, 39.16], [-2.05, 1.09, 39.16], [-0.66, 1.11, 35.61], [-1.38, 4.68, 35.61], [-0.63, 1.1, 32.15], [-2.05, 1.1, 32.15], [-0.7, 1.09, 28.69], [-1.42, 4.66, 28.7], [-2.77, 2.28, 39.16], [-4.19, 2.28, 39.16], [-2.8, 2.3, 35.61], [-3.52, 1.11, 35.61], [-2.77, 2.29, 32.15], [-4.18, 2.29, 32.15], [-2.84, 2.28, 28.69], [-3.56, 1.09, 28.7], [-4.91, 3.47, 39.16], [-6.33, 3.47, 39.16], [-4.94, 3.49, 35.61], [-5.66, 2.3, 35.61], [-4.9, 3.47, 32.15], [-6.32, 3.47, 32.15], [-4.98, 3.46, 28.71], [-5.7, 2.28, 28.71], [-7.05, 4.66, 39.16], [-8.46, 4.66, 39.16], [-7.07, 4.68, 35.61], [-7.79, 3.49, 35.61], [-7.04, 4.66, 32.15], [-8.46, 4.66, 32.15], [-7.12, 4.65, 28.71], [-7.83, 3.47, 28.71], [-4.91, 1.09, 39.16], [-6.33, 1.09, 39.16], [-4.94, 1.11, 35.61], [-5.66, 4.68, 35.61], [-4.9, 1.1, 32.15], [-6.32, 1.1, 32.16], [-4.98, 1.09, 28.7], [-5.7, 4.65, 28.72], [-7.05, 2.28, 39.16], [-8.46, 2.28, 39.16], [-7.07, 2.3, 35.61], [-7.79, 1.11, 35.61], [-7.04, 2.29, 32.15], [-8.46, 2.29, 32.15], [-7.12, 2.27, 28.71], [-7.84, 1.09, 28.69], [-9.18, 3.47, 39.16], [-10.6, 3.47, 39.16], [-9.21, 3.49, 35.61], [-9.93, 2.3, 35.61], [-9.18, 3.48, 32.15], [-10.6, 3.48, 32.15], [-9.25, 3.46, 28.7], [-9.97, 2.28, 28.69], [-11.32, 4.66, 39.16], [-12.74, 4.66, 39.16], [-11.35, 4.68, 35.61], [-12.07, 3.49, 35.61], [-11.32, 4.66, 32.15], [-12.74, 4.66, 32.15], [-11.38, 4.66, 28.7], [-12.11, 3.47, 28.69], [-9.18, 1.09, 39.16], [-10.6, 1.09, 39.16], [-9.21, 1.11, 35.61], [-9.93, 4.68, 35.61], [-9.18, 1.1, 32.15], [-10.6, 1.1, 32.15], [-9.26, 1.09, 28.69], [-9.97, 4.65, 28.7], [-11.32, 2.28, 39.16], [-12.74, 2.28, 39.16], [-11.35, 2.3, 35.61], [-12.07, 1.11, 35.61], [-11.32, 2.28, 32.15], [-12.73, 2.29, 32.15], [-11.39, 2.28, 28.69], [-12.1, 1.09, 28.69]], "relaxed_positions_A": [[-9.62, 1.73, 6.92], [-8.01, 2.32, 7.95], [-9.61, 3.43, 8.81], [-8.01, 0.97, 9.47], [-9.62, 0.01, 10.35], [-8.01, 3.82, 11.26], [-9.61, 1.45, 11.81], [-8.01, 2.38, 12.72], [-9.61, 3.3, 13.65], [-8.01, 0.92, 14.18], [-9.61, 0.0, 15.1], [-8.01, 3.83, 16.02], [-9.61, 1.45, 16.55], [-8.01, 2.38, 17.48], [-9.61, 3.3, 18.4], [-8.01, 0.92, 18.93], [-9.61, 0.0, 19.85], [-8.01, 3.82, 20.77], [-9.61, 1.44, 21.33], [-8.01, 2.38, 22.23], [-9.62, 3.35, 23.12], [-8.01, 1.06, 23.79], [-9.61, 4.69, 24.62], [-8.01, 4.07, 25.66], [-6.41, 1.73, 6.92], [-4.81, 2.32, 7.95], [-6.41, 3.43, 8.81], [-4.81, 0.97, 9.47], [-6.41, 0.01, 10.35], [-4.81, 3.82, 11.26], [-6.41, 1.45, 11.81], [-4.81, 2.38, 12.72], [-6.41, 3.3, 13.65], [-4.81, 0.92, 14.18], [-6.41, 0.0, 15.1], [-4.81, 3.83, 16.02], [-6.41, 1.45, 16.55], [-4.81, 2.38, 17.48], [-6.41, 3.3, 18.4], [-4.81, 0.92, 18.93], [-6.41, 0.0, 19.85], [-4.81, 3.82, 20.77], [-6.41, 1.44, 21.33], [-4.81, 2.38, 22.23], [-6.41, 3.35, 23.11], [-4.81, 1.06, 23.79], [-6.41, 4.69, 24.62], [-4.81, 4.07, 25.66], [-3.21, 1.73, 6.92], [-1.6, 2.32, 7.95], [-3.2, 3.43, 8.81], [-1.6, 0.97, 9.47], [-3.21, 0.01, 10.35], [-1.6, 3.82, 11.26], [-3.2, 1.45, 11.81], [-1.6, 2.38, 12.72], [-3.2, 3.3, 13.65], [-1.6, 0.92, 14.18], [-3.2, 0.0, 15.1], [-1.6, 3.83, 16.02], [-3.2, 1.45, 16.55], [-1.6, 2.38, 17.48], [-3.2, 3.3, 18.4], [-1.6, 0.92, 18.93], [-3.2, 0.0, 19.85], [-1.6, 3.82, 20.77], [-3.21, 1.44, 21.33], [-1.6, 2.38, 22.23], [-3.2, 3.36, 23.12], [-1.6, 1.06, 23.79], [-3.2, 4.7, 24.62], [-1.6, 4.08, 25.66], [-0.0, 1.73, 6.92], [-11.22, 2.32, 7.95], [-12.82, 3.43, 8.81], [-11.22, 0.97, 9.47], [-0.0, 0.01, 10.35], [-11.22, 3.82, 11.26], [-12.82, 1.45, 11.81], [-11.22, 2.38, 12.72], [0.0, 3.3, 13.65], [-11.22, 0.92, 14.18], [0.0, 0.0, 15.1], [-11.22, 3.83, 16.02], [0.0, 1.45, 16.55], [-11.22, 2.38, 17.48], [0.0, 3.3, 18.4], [-11.22, 0.92, 18.93], [0.0, 0.0, 19.85], [-11.22, 3.82, 20.77], [-12.82, 1.43, 21.33], [-11.22, 2.38, 22.23], [-12.82, 3.35, 23.12], [-11.22, 1.06, 23.79], [-12.82, 4.7, 24.62], [-11.22, 4.07, 25.66], [-0.63, 3.43, 38.89], [-2.05, 3.43, 38.89], [-0.66, 3.45, 35.34], [-1.38, 2.27, 35.34], [-0.65, 3.44, 31.99], [-2.07, 3.44, 31.99], [-0.67, 3.43, 28.61], [-1.39, 2.24, 28.6], [-2.77, 4.62, 38.89], [-4.19, 4.62, 38.89], [-2.8, 4.64, 35.34], [-3.52, 3.45, 35.34], [-2.79, 4.63, 31.99], [-4.2, 4.63, 31.99], [-2.81, 4.62, 28.6], [-3.53, 3.43, 28.6], [-0.63, 1.06, 38.89], [-2.05, 1.06, 38.89], [-0.66, 1.08, 35.34], [-1.38, 4.64, 35.34], [-0.65, 1.07, 31.99], [-2.07, 1.07, 31.99], [-0.67, 1.06, 28.6], [-1.39, 4.62, 28.61], [-2.77, 2.24, 38.89], [-4.19, 2.24, 38.89], [-2.8, 2.27, 35.34], [-3.52, 1.08, 35.34], [-2.79, 2.25, 31.99], [-4.2, 2.25, 31.99], [-2.81, 2.24, 28.59], [-3.53, 1.05, 28.59], [-4.91, 3.43, 38.89], [-6.32, 3.43, 38.89], [-4.93, 3.45, 35.34], [-5.65, 2.27, 35.34], [-4.92, 3.44, 31.99], [-6.34, 3.44, 31.99], [-4.94, 3.43, 28.6], [-5.66, 2.24, 28.6], [-7.04, 4.62, 38.89], [-8.46, 4.62, 38.89], [-7.07, 4.64, 35.34], [-7.79, 3.45, 35.34], [-7.06, 4.63, 31.99], [-8.48, 4.63, 31.99], [-7.08, 4.62, 28.61], [-7.8, 3.43, 28.6], [-4.91, 1.06, 38.89], [-6.32, 1.06, 38.89], [-4.93, 1.08, 35.34], [-5.65, 4.64, 35.34], [-4.92, 1.07, 31.99], [-6.34, 1.07, 31.99], [-4.94, 1.05, 28.59], [-5.66, 4.62, 28.61], [-7.04, 2.24, 38.89], [-8.46, 2.24, 38.89], [-7.07, 2.27, 35.34], [-7.79, 1.08, 35.34], [-7.06, 2.25, 31.99], [-8.47, 2.26, 31.99], [-7.08, 2.24, 28.6], [-7.8, 1.05, 28.59], [-9.18, 3.43, 38.89], [-10.6, 3.43, 38.89], [-9.21, 3.45, 35.34], [-9.93, 2.27, 35.34], [-9.2, 3.44, 31.99], [-10.61, 3.44, 31.99], [-9.22, 3.43, 28.6], [-9.94, 2.24, 28.59], [-11.32, 4.62, 38.89], [-12.73, 4.62, 38.89], [-11.34, 4.64, 35.34], [-12.06, 3.45, 35.34], [-11.33, 4.63, 31.99], [-12.75, 4.63, 31.99], [-11.35, 4.62, 28.61], [-12.07, 3.43, 28.61], [-9.18, 1.06, 38.89], [-10.6, 1.06, 38.89], [-9.21, 1.08, 35.34], [-9.93, 4.64, 35.34], [-9.2, 1.07, 31.99], [-10.61, 1.07, 31.99], [-9.22, 1.05, 28.59], [-9.94, 4.62, 28.6], [-11.32, 2.24, 38.89], [-12.73, 2.24, 38.89], [-11.34, 2.27, 35.34], [-12.06, 1.08, 35.34], [-11.33, 2.25, 31.99], [-12.75, 2.26, 31.99], [-11.35, 2.24, 28.6], [-12.07, 1.05, 28.6]], "largest_force_eV_per_A": 0.075}, "notes_on_the_results": {"warnings": ["The Fermi level has reached r²SCAN's own conduction band, whose carriers hold it back, so the barriers are less sure. The edges are read just behind the relaxed atoms.", "A negative barrier's size isn't reliable, since the edges were corrected after the charge had settled, and the k-mesh misses the band's extremum. It means that there is little or no barrier, and that the other is about the gap.", "C has few states at its Fermi level, which its faces, strain or doping can therefore move, and it's calculated without spin–orbit coupling. On this k-mesh its slab shows a gap of 0.43 eV, within which that level is unsure, and the standard errors allow half of it."]}, "run_times": ["structure search with the learned potential PET-MAD and D3 (192 atoms): 953 s on 16 vCPUs (AMD EPYC).", "r²SCAN+rVV10 potentials and edges of a bulk crystal in our DFT code (6 atoms): 6 s on 16 vCPUs (Intel Xeon).", "HSE06 band edges of a bulk crystal in our DFT code (6 atoms): 5 s on 16 vCPUs (AMD EPYC).", "r²SCAN+rVV10 relaxation of a slab in our DFT code, 3 runs (96 to 192 atoms): 106 to 890 s each on 16 vCPUs (AMD EPYC).", "r²SCAN+rVV10 single point of a slab in our DFT code (192 atoms): 415 s on 60 vCPUs (AMD EPYC).", "r²SCAN+rVV10 single point of a slab in our DFT code, 2 runs (96 atoms): 91 to 425 s each on 16 vCPUs (AMD EPYC, Intel Xeon)."]}